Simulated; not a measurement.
{"formula": "Hg2SiF6", "space_group": "P-1", "property": "orbital make-up of the electronic states", "method": {"name": "r²SCAN+rVV10, with Löwdin's projections of the states", "program": "our DFT code", "known_error": "In our tests on 61 crystals, our DFT code and VASP agreed within 0.05 eV on a centre and 1 point on a share nine times in ten, but another choice of orbitals often changes a share by 10 to 60% of itself, and typically moves a centre by 0.1 eV, or by 0.3 for an early metal's d and 0.7 for a metal's p."}, "notes": ["Our DFT code projects the states on free atoms' orbitals, made orthogonal by Löwdin's method, and our own script averages over energy, so counts and shares are approximate.", "A shell's centre is the mean energy of the middle 80% of its filled states, over all its element's atoms, and its marks are the means around their 10% and 90% points. Its count includes its share of the bonds, so a formally empty shell has one too.", "What a shell has below the lowest energy that is counted, as in the 2s bands of N, O and F, is left out, so its count can be short.", "Energies are from the valence-band top, and states are counted down to −12 eV, or −17 for Hg 5d. A shell may have gaps between its marks, so its centre is a mean and needn't be a level. Weight in a distant band can pull a mark far out, and the centre too.", "The shares of the highest filled and the lowest empty state are means over any states that are degenerate with them. Those within 0.3 eV can differ, since a flatter band nearby can outweigh that state.", "These states are calculated without spin–orbit coupling, which would split Hg 5d.", "The remaining notes are on the crystal's structure and ground state.", "The gap of a halide in r²SCAN+rVV10 is typically 25 to 35% too narrow, by our tests."], "caution": "Some of these results are doubtful; see the notes after them.", "structure": {"cell": {"a": 4.958, "b": 4.918, "c": 5.527, "alpha": 95.76, "beta": 89.12, "gamma": 106.65}, "sites": [["Hg", "2i", 0.4088, 0.6398, 0.3582], ["Si", "1a", 0, 0, 0], ["F", "2i", 0.1295, 0.8891, 0.7385], ["F", "2i", 0.1979, 0.3371, 0.9713], ["F", "2i", 0.2718, 0.9462, 0.1611]], "relaxed_in": "r²SCAN+rVV10", "starting_structure": "a guess, made by putting other elements into another crystal's structure, and relaxing or resizing it with learned potentials"}, "values": {"filled_shells": {"Hg 5d": {"electrons_per_atom": 9.9, "centre_eV": -4.41, "lower_mark_eV": -5.8, "upper_mark_eV": -2.9}, "Si 3p": {"electrons_per_atom": 0.6, "centre_eV": -5.6, "lower_mark_eV": -7.0, "upper_mark_eV": -3.5}, "F 2p": {"electrons_per_atom": 5.7, "centre_eV": -3.61, "lower_mark_eV": -6.4, "upper_mark_eV": -1.8}}, "shares_within_0.3_eV_of_the_valence_band_top_percent": {"F 2p": 25, "Hg 5d": 4, "the rest": 71}, "shares_within_0.3_eV_of_the_conduction_band_bottom_percent": {"F 2p": 11, "Hg 5d": 4, "Si 3p": 2, "the rest": 82}, "shares_of_the_highest_filled_state_percent": {"F 2p": 20, "Hg 5d": 5, "the rest": 75}, "shares_of_the_lowest_empty_state_percent": {"F 2p": 12, "Hg 5d": 5, "the rest": 83}}, "ground_state": {"method": "r²SCAN+rVV10", "program": "our DFT code", "energy_above_hull_meV_per_atom": 0, "magnetic_order": "none"}, "notes_on_the_results": {"notes": ["The rest of the states lies in shells that aren't named, such as most elements' outer s, or in no orbital, as between the atoms. At the valence-band top and conduction-band bottom it is so large that the named shells are a poor description. Most metals' empty p shells aren't projected on, so their neighbours' counts and shares take in part of that weight."]}, "run_times": {"this_property": ["Our DFT code, r²SCAN+rVV10 single point with density of states (9 atoms, 180 k-points, 1,440-point k-mesh for the density of states): 54 s on 16 vCPUs (Intel Xeon)."]}}